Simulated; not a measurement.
{"formula": "Sc6CSe5", "space_group": "C2/m", "property": "orbital make-up of the electronic states", "method": {"name": "r²SCAN, with Löwdin's projections of the states", "program": "our DFT code", "known_error": "In our tests on 61 crystals, our DFT code and VASP agreed within 0.05 eV on a centre and 1 point on a share nine times in ten, but another choice of orbitals often changes a share by 10 to 60% of itself, and typically moves a centre by 0.1 eV, or by 0.3 for an early metal's d and 0.7 for a metal's p."}, "notes": ["Our DFT code projects the states on free atoms' orbitals, made orthogonal by Löwdin's method, and our own script averages over energy, so counts and shares are approximate.", "A shell's centre is the mean energy of the middle 80% of its filled states, over all its element's atoms, and its marks are the means around their 10% and 90% points. Its count includes its share of the bonds, so a formally empty shell has one too.", "Energies are from the Fermi level, and states are counted down to −17 eV. A shell may have gaps between its marks, so its centre is a mean and needn't be a level. Weight in a distant band can pull a mark far out, and the centre too.", "Densities of states are of both spins, and are converged to about 5%, except beside narrow peaks and in dips. Those at the Fermi level are averaged over about 0.1 eV, so beside a steep edge they take in its tail.", "The rest of the states lies in shells that aren't named, such as most elements' outer s, or in no orbital, as between the atoms. Most metals' empty p shells aren't projected on, so their neighbours' counts and shares take in part of that weight.", "The d shell of Sc is wide enough to take in part of the neighbours' states, so its weight in the filled states and at the Fermi level can be too high.", "These states are calculated without spin–orbit coupling, which would split Se 4p."], "structure": {"cell": {"a": 6.578, "b": 11.383, "c": 6.538, "beta": 109.46}, "sites": [["Sc", "4i", 0.213, 0, 0.7771], ["Sc", "8j", 0.2162, 0.1436, 0.2186], ["C", "2a", 0, 0, 0], ["Se", "2d", 0, 0.5, 0.5], ["Se", "4g", 0, 0.3339, 0], ["Se", "4h", 0, 0.1735, 0.5]], "relaxed_in": "r²SCAN", "starting_structure": "a guess, made by putting other elements into another crystal's structure, and relaxing or resizing it with learned potentials"}, "values": {"filled_shells": {"Sc 3d": {"electrons_per_atom": 1.9, "centre_eV": -3.18, "lower_mark_eV": null, "upper_mark_eV": -0.2}, "C 2p": {"electrons_per_atom": 3.5, "centre_eV": -3.01, "lower_mark_eV": -4.0, "upper_mark_eV": -2.8}, "Se 4p": {"electrons_per_atom": 4.8, "centre_eV": -4.8, "lower_mark_eV": -6.3, "upper_mark_eV": -3.3}}, "states_at_the_fermi_level_per_eV_per_atom": 0.56, "mean_states_per_eV_per_atom_in_ranges_from_the_fermi_level": {"−1.5 to 0 eV": 0.22, "−0.3 to 0 eV": 0.52, "0 to 0.3 eV": 0.52, "0 to 1.5 eV": 0.73}, "shares_at_the_fermi_level_percent": {"Sc 3d": 91, "Se 4p": 4, "the rest": 4}, "states_at_the_fermi_level_per_eV_per_atom_of_its_element": {"Sc 3d": 1.02, "C 2p": 0.029, "Se 4p": 0.052}}, "ground_state": {"method": "r²SCAN", "program": "our DFT code", "energy_above_hull_meV_per_atom": 0, "magnetic_order": "none"}, "notes_on_the_results": {"notes": ["Part of Sc 3d lies far down, among the s bands, which pull its lower mark down to −8.8 eV, so that isn't given as a value.", "Within 1.5 eV of the Fermi level the density of states, per eV and atom and averaged over about 0.1 eV, is highest (1.47) at the upper end of that range. Unaveraged, it is under 0.002, as in a gap or a very light band, from about −2.27 to −1.32 eV."]}, "run_times": {"this_property": ["Our DFT code, r²SCAN single point with density of states (12 atoms, 294 k-points, 1,584-point k-mesh for the density of states): 53 s on 16 vCPUs (AMD EPYC)."]}}